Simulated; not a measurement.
{"material": "Pbcn FeAl₃Si₂(001) on P6₃mc InN(11-20)", "family": "metals on semiconductors and insulators", "design": {"substrate": "InN", "film": "FeAl3Si2", "fit": 1}, "method": "One abrupt interface between two stoichiometric slabs in vacuum, at 0 K, with the film strained to the substrate. Indices are on the axes of each space group's standard setting. Each crystal was relaxed beforehand in r²SCAN+rVV10 in VASP. The learned potential PET-MAD ranked its faces and endings, and with D3 chose the arrangement, and but for magnetic metals and some other magnets set the film's thinning and inner displacements and each slab's far face, which DFT holds as they are. r²SCAN+rVV10 in our DFT code (PAW, 480 eV, dipole correction) relaxed up to 6 Å on each side of the interface, and the same atoms of each slab alone, for up to three pairs of endings. The values are those of the pair with the highest work of separation less the cost of its two cuts, which is the potential's less what the bare slabs gain in DFT. Band edges are those of the unstrained bulk crystals in HSE06, plus any spin–orbit shift from r²SCAN in VASP, lined up by the atoms' potentials in each slab's middle, and followed to the interface along any field there.", "check_against_measurements": {"summary": "The barriers were compared with published measurements on 249 pairs, whatever face was measured and with a pair's two barriers related by its measured gap, and were 0.45 eV off for electrons and 0.53 for holes (root mean square), with the largest misses on wide gaps. Their differences between two substrates under one metal beat predicting none, though for electrons only narrowly without the gaps of over 5 eV, but those between two metals on one substrate didn't: they were 0.44 eV off against 0.38, though 70% of those measured at 0.2 eV or more had the right sign. The works were compared with those of 62 pairs, mostly from liquid drops on ceramics or glass and then raised by 28% (the median by which the solid metals' calculated surface energies exceed their liquids' measured surface tensions), and were 0.76 J/m² too high on average, most of all on nitrides, SiC and diamond, and their differences were worse than predicting none (1.04 against 0.54 J/m²). The dipole is unchecked. Where two metals' barriers were calculated to differ by 0.65 eV or more, the measured difference was typically a third of that, so a ranking of metals is the calculation's, and may not hold in real contacts. The 25 electron barriers that were calculated at 0.6 eV or less, with 1.5 eV or more for holes, were 0.5 eV too low on average. About a fifth of the library was added after this comparison: most of its magnets, ordered alloys and semimetals, every crystal of over 24 atoms, and those with Pr, Nd or a noble gas. Eleven electron barriers with those metals, seven of them Cr's, were then 0.77 eV off, or 0.43 without Cr on BN, which was 2.2 eV too low. Three more were stopped unfinished.", "properties": {"electron barrier": {"bar": "missed, with an error in a change of substrate of 0.63 eV, against a bar of 0.40 and 1.31 for predicting no change", "least_change_taken_as_resolved": "0.65 eV"}, "hole barrier": {"bar": "missed, with an error in a change of substrate of 0.80 eV, against a bar of 0.40 and 1.71 for predicting no change", "least_change_taken_as_resolved": "0.8 eV"}}, "failed": {"a barrier's change between two metals on one substrate": "an error of 0.44 eV, against a bar of 0.40 and 0.38 for predicting no change", "work of separation": "an error in a change of 1.04 J/m², against a bar of 0.45 and 0.54 for predicting no change"}}, "known_limit": "Against measurements of liquid metals on crystals with a gap, this method's works of separation did worse than predicting no change. They are those of ideal, clean faces, and can be many times the measured ones, above all on diamond, SiC and nitrides.", "warnings": ["Nothing tests how far the two crystals would react in time, or whether this interface could be grown. Other faces, endings or oxygen contents can give very different values."], "caution": "Some of these results are doubtful; see the notes after them.", "substrate": {"formula": "InN", "space_group": "P6_3mc", "lattice_lengths_A": [3.54, 3.54, 5.723], "face": "(11-20)", "cells_in_the_ending": 1, "outer_planes_before_relaxing": "In₂N₂, In₂N₂ at 1.8 Å", "on_the_relaxed_bare_face": "each element's outermost atom lies at a depth of 0.0 Å for N and 0.2 Å for In", "hse06_gap_eV": 0.68, "r2scan_rvv10_gap_without_spin_orbit_coupling_eV": 0.04, "spin_orbit_coupling_included": true, "bare_ionisation_energy_eV": 5.95, "bare_electron_affinity_eV": 5.27}, "film": {"formula": "FeAl3Si2", "space_group": "Pbcn", "lattice_lengths_A": [6.012, 6.014, 9.382], "face": "(001)", "cells_in_the_ending": 1, "outer_planes_before_relaxing": "Al₂, Al₂Si₂ at 1.4 Å, Fe₂ at 2.3 Å", "on_the_relaxed_bare_face": "each element's outermost atom lies at a depth of 0.0 Å for Al, 1.7 Å for Si and 2.5 Å for Fe", "note": "The lattice lengths are the unstrained crystal's, and the bare levels the strained film's.", "bare_work_function_eV": 4.72}, "fit": "1 cell of FeAl₃Si₂(001) on 1 of InN(11-20), with [100] along [0001], in 35.1 Å² and 88 atoms; the film is strained by +2.0% and −4.8% in the plane and +1.0% along its normal", "values": {"electron_barrier_eV": -0.69, "hole_barrier_eV": 1.38, "work_of_separation_J_per_m2": 3.07, "shortest_distance_across_A": 1.83, "interface_dipole_eV": 0.14}, "standard_errors": {"electron_barrier_eV": 0.69, "hole_barrier_eV": 0.69, "interface_dipole_eV": 0.69}, "definitions": {"electron_barrier_eV": "The substrate's conduction edge less the Fermi level.", "hole_barrier_eV": "The Fermi level less the substrate's valence edge.", "work_of_separation_J_per_m2": "The energy to part the interface into two relaxed slabs, with the film still strained.", "shortest_distance_across_A": "The shortest distance between an atom of the substrate and one of the film.", "interface_dipole_eV": "How far joining raises the film's levels against the substrate's, from where a common vacuum level puts them.", "standard_errors": "Rough allowances for tied endings, a field in a slab, charge in r²SCAN's bands or a semimetal's gap on the k-mesh. They aren't statistical, and leave out the method's own error."}, "search": ["the learned potential PET-MAD, with D3's dispersion, relaxed 32 placings of 3 pairs of endings, and has a work of separation of 3.19 J/m² for this one", "InN ends, before relaxing and in one cell of its face, in In₂N₂, In₂N₂ at 1.8 Å", "FeAl₃Si₂ ends, before relaxing and in one cell of its face, in Al₂, Al₂Si₂ at 1.4 Å, Fe₂ at 2.3 Å"], "other_endings": ["in the same DFT with FeAl₃Si₂ ending in Al, Al₂Si₂ at 1.4 Å, Fe₂ at 2.3 Å (the cut goes through a plane of Al₂, and leaves it partly filled, with Al), which ranks 0.34 J/m² behind: electron barrier −0.77 eV, hole barrier 1.46 eV, dipole +0.23 eV and work of separation 2.76 J/m², with a bare work function of 4.73 eV for FeAl₃Si₂ and Al–N nearest across (its joined cell's furthest atom, of Al, moved 1.82 Å; less sure, for charge in r²SCAN's own bands, a negative barrier and a rearranged joined cell)", "in the same DFT with FeAl₃Si₂ ending in Al₂Si₂, Fe₂ at 1.1 Å, Al₂Si₂ at 2.0 Å, which ranks 0.61 J/m² behind: electron barrier −1.14 eV, hole barrier 1.83 eV, dipole +0.08 eV and work of separation 2.46 J/m², with a bare work function of 4.21 eV for FeAl₃Si₂ and Al–N nearest across (its joined cell's furthest atom, of N, moved 0.42 Å; less sure, for charge in r²SCAN's own bands and a negative barrier)"], "bonding": "shortest distance across 1.83 Å (Al–N, the film's atom first); contacts within 1.17 times their covalent radii and 0.7 Å of both atoms' shortest: Al–N 5.7 per nm² at 1.83–1.84 Å, Al–In 5.7 per nm² at 2.87–2.95 Å", "structure": {"cell_A": [[5.723, 0.0, 0.0], [0.0, 6.132, 0.0], [0.0, 0.0, 50.4]], "symbols": "In In N N In In N N In In N N In In N N In In N N In In N N In In N N In In N N In In N N In In N N In In N N In In N N In In N N Al Al Si Si Fe Fe Si Si Al Al Al Al Al Al Si Si Fe Fe Si Si Al Al Al Al Al Al Si Si Fe Fe Si Si Al Al Al Al", "substrate_atoms": 52, "positions_from_the_learned_potential_A": [[5.6, 3.88, 7.61], [2.74, 2.25, 7.61], [3.57, 4.13, 7.36], [0.71, 2.0, 7.36], [0.01, 0.99, 9.11], [2.87, 5.14, 9.11], [3.57, 1.03, 9.16], [0.71, 5.1, 9.16], [0.0, 4.08, 10.95], [2.87, 2.05, 10.95], [3.56, 4.1, 10.91], [0.7, 2.03, 10.91], [0.01, 1.02, 12.69], [2.87, 5.11, 12.69], [3.57, 1.02, 12.69], [0.7, 5.11, 12.69], [0.01, 4.09, 14.46], [2.87, 2.04, 14.46], [3.57, 4.09, 14.46], [0.7, 2.04, 14.46], [0.01, 1.02, 16.23], [2.87, 5.11, 16.23], [3.57, 1.02, 16.23], [0.7, 5.11, 16.23], [0.01, 4.09, 18.0], [2.87, 2.04, 18.0], [3.57, 4.09, 18.0], [0.7, 2.04, 18.0], [0.01, 1.02, 19.77], [2.87, 5.11, 19.77], [3.57, 1.02, 19.77], [0.7, 5.11, 19.77], [0.01, 4.09, 21.54], [2.87, 2.04, 21.54], [3.57, 4.09, 21.54], [0.7, 2.04, 21.54], [0.01, 1.02, 23.31], [2.87, 5.11, 23.31], [3.57, 1.02, 23.31], [0.7, 5.11, 23.31], [0.01, 4.08, 25.07], [2.87, 2.05, 25.07], [3.57, 4.09, 25.09], [0.71, 2.05, 25.09], [0.03, 1.02, 26.82], [2.85, 5.12, 26.8], [3.58, 1.02, 26.85], [0.68, 5.1, 26.87], [0.02, 4.17, 28.71], [3.0, 1.96, 28.69], [3.52, 4.11, 28.58], [0.77, 2.05, 28.59], [1.14, 5.21, 43.04], [2.26, 2.14, 43.04], [5.11, 3.31, 42.76], [4.0, 0.25, 42.75], [3.17, 4.29, 41.95], [0.22, 1.22, 41.95], [2.16, 0.24, 41.05], [1.23, 3.29, 41.05], [3.86, 2.14, 40.87], [5.26, 5.2, 40.87], [3.14, 4.41, 39.61], [0.25, 1.33, 39.61], [2.34, 0.49, 38.33], [1.05, 3.55, 38.34], [4.06, 2.39, 38.16], [5.06, 5.45, 38.16], [3.12, 4.46, 37.25], [0.26, 1.39, 37.25], [1.19, 5.46, 36.35], [2.2, 2.38, 36.35], [5.2, 3.56, 36.17], [3.91, 0.48, 36.17], [0.28, 1.33, 34.9], [3.11, 4.4, 34.9], [1.0, 5.19, 33.63], [2.4, 2.13, 33.65], [5.02, 3.29, 33.45], [4.07, 0.23, 33.44], [3.11, 4.29, 32.52], [0.27, 1.23, 32.52], [2.2, 0.29, 31.76], [1.14, 3.28, 31.77], [3.93, 2.14, 31.41], [5.15, 5.16, 31.45], [2.77, 4.62, 30.17], [0.32, 1.12, 30.1]], "relaxed_positions_A": [[5.6, 3.88, 7.61], [2.74, 2.25, 7.61], [3.57, 4.13, 7.36], [0.71, 2.0, 7.36], [0.01, 0.99, 9.11], [2.87, 5.14, 9.11], [3.57, 1.03, 9.16], [0.71, 5.1, 9.16], [0.0, 4.08, 10.95], [2.87, 2.05, 10.95], [3.56, 4.1, 10.91], [0.7, 2.03, 10.91], [0.01, 1.02, 12.69], [2.87, 5.11, 12.69], [3.57, 1.02, 12.69], [0.7, 5.11, 12.69], [0.01, 4.09, 14.46], [2.87, 2.04, 14.46], [3.57, 4.09, 14.46], [0.7, 2.04, 14.46], [0.01, 1.02, 16.23], [2.87, 5.11, 16.23], [3.57, 1.02, 16.23], [0.7, 5.11, 16.23], [0.01, 4.09, 18.0], [2.87, 2.04, 18.0], [3.57, 4.09, 18.0], [0.7, 2.04, 18.0], [0.01, 1.02, 19.77], [2.87, 5.11, 19.77], [3.57, 1.02, 19.77], [0.7, 5.11, 19.77], [0.01, 4.09, 21.54], [2.87, 2.04, 21.54], [3.57, 4.09, 21.54], [0.7, 2.04, 21.54], [0.01, 1.02, 23.31], [2.87, 5.11, 23.31], [3.57, 1.02, 23.31], [0.7, 5.11, 23.31], [0.01, 4.09, 25.09], [2.88, 2.06, 25.08], [3.57, 4.09, 25.07], [0.72, 2.05, 25.08], [0.05, 1.04, 26.84], [2.86, 5.13, 26.81], [3.6, 1.03, 26.84], [0.7, 5.11, 26.87], [0.03, 4.21, 28.73], [3.04, 1.95, 28.69], [3.54, 4.1, 28.55], [0.81, 2.08, 28.61], [1.11, 5.15, 43.09], [2.23, 2.08, 43.09], [5.08, 3.26, 42.8], [3.97, 0.19, 42.79], [3.14, 4.23, 42.0], [0.2, 1.17, 42.0], [2.14, 0.18, 41.09], [1.2, 3.24, 41.1], [3.83, 2.09, 40.92], [5.23, 5.14, 40.92], [3.11, 4.36, 39.66], [0.22, 1.28, 39.65], [2.32, 0.44, 38.38], [1.02, 3.5, 38.38], [4.03, 2.33, 38.2], [5.03, 5.39, 38.2], [3.1, 4.4, 37.3], [0.24, 1.34, 37.3], [1.17, 5.4, 36.39], [2.17, 2.32, 36.39], [5.18, 3.5, 36.22], [3.89, 0.42, 36.21], [0.25, 1.28, 34.93], [3.09, 4.35, 34.93], [0.99, 5.17, 33.67], [2.36, 2.1, 33.67], [4.98, 3.23, 33.48], [4.03, 0.2, 33.43], [3.08, 4.25, 32.54], [0.24, 1.19, 32.55], [2.18, 0.26, 31.75], [1.08, 3.28, 31.83], [3.92, 2.11, 31.41], [5.15, 5.15, 31.47], [2.84, 4.63, 30.15], [0.31, 1.08, 30.07]], "largest_force_eV_per_A": 0.023}, "notes_on_the_results": {"warnings": ["r²SCAN all but closes InN's gap, so its edges are less sure.", "The Fermi level has reached r²SCAN's own conduction band, whose carriers hold it back, so the barriers are less sure. The edges are read just behind the relaxed atoms.", "A negative barrier's size isn't reliable, since the edges were corrected after the charge had settled, and the k-mesh misses the band's extremum. It means that there is little or no barrier, and that the other is about the gap."]}, "run_times": ["structure search with the learned potential PET-MAD and D3 (88 atoms): 173 s on 16 vCPUs (Intel Xeon).", "r²SCAN+rVV10 potentials and edges of a bulk crystal in our DFT code (4 atoms): 4 s on 16 vCPUs (AMD EPYC).", "HSE06 band edges of a bulk crystal in our DFT code (4 atoms): 6 s on 16 vCPUs (AMD EPYC).", "r²SCAN+rVV10 relaxation of a slab in our DFT code, 7 runs (36 to 88 atoms): 39 to 247 s each on 16 vCPUs (AMD EPYC).", "r²SCAN+rVV10 single point of a slab in our DFT code, 7 runs (36 to 88 atoms): 23 to 155 s each on 16 vCPUs (AMD EPYC, Intel Xeon)."]}